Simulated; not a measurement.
{"reaction": "Ni(acac)2 + Al(CH3)3 → Ni(acac)(CH3) + Al(acac)(CH3)2", "what": "Exchange of ligands in the gas: acac on Ni changes places with CH3 on the Al of Al(CH3)3.", "abbreviations": {"acac": "acetylacetonate, C5H7O2"}, "about": "One reaction of two uncharged molecules in the gas. The first is a precursor for atomic layer or chemical vapour deposition, a fragment of one or the product of its earlier exchanges, and the other a co-reactant, etchant, by-product or radical that it may meet. Such reactions run where doses overlap, and are only analogues of those on a surface. The reaction was listed by rule, so the same pair may react faster in another way, and its molecules may never have been made. Each is taken as a monomer, though some, such as BH3 and many of Al's, dimerise. Formulas show which atoms are joined, and no multiple bonds.", "method": {"program": "PySCF 2.15.1, in Gaussian basis sets with density fitting. Elements beyond Kr have scalar-relativistic core potentials, and lighter ones no relativity.", "search": "The learned potential OrbMol-v2 searched each molecule's shapes, conformers and spins. It sought the path from random guesses with the bonds half made, and by drawing the free molecules together, and followed each saddle down on both sides. Isomers of one complex are taken to interconvert freely.", "structures": "The lowest few forms of each molecule and the lowest path's saddles were relaxed in ωB97X-D3(BJ), in def2-TZVP with def2-SVP on C and H. So were that path's intermediates, and the reactants' complex and the deepest one where the potential binds them by over 34 kJ/mol, in one whole spin. That functional also gave the harmonic vibrations (by finite differences), the dipoles, the Mayer bond orders and the Hirshfeld charges, whose free atoms are spherical, spin-restricted Hartree–Fock ones. A structure that is marked as repeated is ωB97X-V's instead, as are its vibrations.", "energies": "Single points on those structures in def2-TZVPD, with no counterpoise correction. ωB97M-V is the main method, and each molecule has the spin that is lowest in it. Open shells are unrestricted, and so is a singlet saddle, pair's complex or molecule with a partly filled d shell, where ωB97X-D3(BJ) finds that lower. Those states were tested for stability only in that functional, from which the others start. The d⁰ molecules of Cr, Ru and Os were tested too, unless a doubt says otherwise, but are taken as open shells only where all four functionals prefer that by 8 kJ/mol or more, since exact exchange favours it. Other singlet molecules are restricted and untested. r²SCAN has no exact exchange, and usually puts barriers too low. Spin–orbit coupling is left out, but for the levels of free O, OH and halogen atoms, which are from separate first-order PBE0 runs in our DFT code.", "thermal_terms": "Ideal gases at 1 bar, of rigid rotors with unscaled harmonic vibrations, each in one conformer. The entropy of modes under about 100 cm⁻¹ is damped by Grimme's formula. All the methods share these terms.", "rates": "Transition-state theory from the free reactants over each saddle, with Eckart's tunnelling. That is in series with their meeting, as hard spheres 5 Å across, and with the products' parting, by detailed balance with such a meeting (or for a single product, with its falling apart at kT/h). They're forward rates, in the limit of high pressure, with any complex in a steady state. An error of 10 kJ/mol changes one eightfold at 300 °C. The shared entropies' error can be tenfold too, and isn't in the spread."}, "known_errors": ["Against measurements on small molecules, ωB97M-V missed three of our five marks. Its reaction enthalpies are off by 7 kJ/mol on average (8%) in 27 cases with no transition metal, which passed, and by 20 (24%) in 14 with one, which missed. Its 16 rates of abstraction are off threefold on average, which passed. Its 12 other rates are off twentyfold, and their changes between like cases by 106%, which missed. The worst are its only two of transition metals: Ti(NMe2)4 with NH3 is ten million times too slow, for no known reason, and Fe(CO)4 with H2, which changes spin, 20,000 times too fast. Its 20 activation energies are off by 7 kJ/mol (42%), which missed. In that order CCSD(T), which lacks that Ti case, is off by 6%, 16%, elevenfold, eightfold and 21%. Four more cases have no calculated rate. Nearly all the rates are of silanes and germanes, and none is of Mo, W, Ru, Rh or Ir, nor of an exchange between centres, a silylation, an addition to an oxo or a transfer of O.", "In 47 random cases with a rate, most of them small, a separate search from other random starts gave one over ten times higher in 1 (2%), by 300,000 times, and over ten times lower in 2.", "DFT refines only the potential's lowest saddle for a stage, unless that fails. "], "molecules": {"Ni(acac)2": {"spin": "triplet", "other_spins_over_it_kJ_mol": {"singlet": {"ωB97M-V": 2.5, "PW6B95-D3(BJ)": -3.7, "PBE0-D3(BJ)": 3.9, "r²SCAN-D4": -16.6}}, "reacting_bonds": ["Ni–O 1.93 Å, order 0.53; summed over that group's 2 donor atoms, 1.03"], "charges_e": ["Ni +0.42"], "dipole_D": 0.79, "symmetry_number": 2}, "Al(CH3)3": {"spin": "singlet", "reacting_bonds": ["Al–C 1.96 Å, order 1.05"], "dipole_D": 0.01, "symmetry_number": 6}, "Ni(acac)(CH3)": {"spin": "triplet", "other_spins_over_it_kJ_mol": {"singlet, as one determinant that mixes spins (⟨S²⟩ is 0.57 in ωB97M-V), so the pure spin's gap can be twice this": {"ωB97M-V": 30.2, "PW6B95-D3(BJ)": 27.0, "PBE0-D3(BJ)": 31.7, "r²SCAN-D4": 22.9}}, "reacting_bonds": ["Ni–C 1.94 Å, order 1.05"], "charges_e": ["Ni +0.38"], "dipole_D": 3.09, "symmetry_number": 1}, "Al(acac)(CH3)2": {"spin": "singlet", "reacting_bonds": ["Al–O 1.85 Å, order 0.67; summed over that group's 2 donor atoms, 1.34"], "charges_e": ["Al +0.50"], "dipole_D": 4.59, "symmetry_number": 2}}, "reaction_enthalpy_at_298_K_kJ_mol": {"ωB97M-V": -69.7, "PW6B95-D3(BJ)": -72.2, "PBE0-D3(BJ)": -69.1, "r²SCAN-D4": -71.5, "range": "3.1 kJ/mol, 4% of their mean size", "signs": "agree"}, "of_which_zero_point_kJ_mol": 2.7, "reaction_entropy_at_298_K_J_mol_K": 1.7, "ωB97M-V_reaction_free_energy_at_1_bar_kJ_mol": {"100 °C": -70.8, "200 °C": -71.8, "300 °C": -72.9, "400 °C": -74.1}, "paths": [{"whole_spin": "triplet", "tries": 200, "path": "The lowest found. A lower one may exist.", "stages": [{"repeated": "So it was repeated in ωB97X-V, which gave any structure and vibrations here.", "no_barrier": "On the potential the free reactants can fall together into an intermediate with both the old and the new bonds with no barrier. ωB97X-V single points at 24 places on that approach, from +2 to -122 kJ/mol over those molecules in their lowest spins (with the zero of the first run), show none over 4 kJ/mol, though one between two of them wouldn't show, and that functional and basis tend to bind more than ωB97M-V does."}, {"saddle_between": "an intermediate with both the old and the new bonds and the products' complex, by descents on the potential, whose saddle is like this one", "imaginary_mode_cm-1": "142i", "enthalpy_over_the_free_reactants_at_298_K_kJ_mol": {"ωB97M-V": -56.9, "PW6B95-D3(BJ)": -57.7, "PBE0-D3(BJ)": -44.3, "r²SCAN-D4": -56.5, "range": "13.4 kJ/mol, 25% of their mean size", "signs": "agree"}, "of_which_zero_point_kJ_mol": 9.6, "entropy_at_298_K_J_mol_K": -226.6, "parting": ["Ni–O 2.00 Å, order 0.43; summed over that group's 2 donor atoms, 0.72", "Al–C 2.46 Å, order 0.41"], "forming": ["Ni–C 2.08 Å, order 0.71", "Al–O 1.88 Å, order 0.53"], "other_bonds_between_the_two": ["Ni–Al 2.62 Å, order 0.14", "O–Al 2.09 Å, order 0.35"], "charge_on_the_first_reactants_atoms_e": 0.22, "spin_on_them": 1.84, "structure_Å": "Ni 0.00 0.00 0.00; C -3.41 2.49 0.65; H -4.19 2.49 1.43; H -2.80 3.40 0.75; H -3.88 2.52 -0.34; C -2.52 1.28 0.76; O -1.65 1.13 -0.19; C -2.65 0.41 1.84; H -3.47 0.61 2.53; C -1.84 -0.73 2.11; C -2.23 -1.63 3.26; H -1.38 -1.73 3.94; H -2.45 -2.63 2.86; H -3.11 -1.26 3.81; O -0.81 -1.07 1.48; C 1.10 1.14 -4.06; H 1.23 2.22 -3.84; H 1.89 0.82 -4.76; H 0.11 1.02 -4.53; C 1.14 0.38 -2.77; O 0.17 0.67 -1.93; C 2.10 -0.56 -2.51; H 2.83 -0.75 -3.30; C 2.25 -1.34 -1.31; C 3.40 -2.32 -1.27; H 3.35 -2.92 -0.36; H 3.39 -2.96 -2.16; H 4.35 -1.75 -1.28; O 1.53 -1.26 -0.30; Al -0.26 2.33 -1.17; C 1.38 3.43 -1.39; H 1.48 4.18 -0.59; H 2.32 2.84 -1.37; H 1.36 3.99 -2.34; C 0.77 1.67 0.96; H 0.63 1.21 1.95; H 0.30 2.67 1.07; H 1.85 1.85 0.81; C -1.69 3.33 -2.10; H -2.57 2.71 -2.36; H -2.06 4.20 -1.52; H -1.29 3.74 -3.04"}], "lowest_complexes_found": [{"what": "the products' complex", "enthalpy_over_the_free_reactants_at_298_K_kJ_mol": {"ωB97M-V": -135.1, "PW6B95-D3(BJ)": -128.6, "PBE0-D3(BJ)": -122.5, "r²SCAN-D4": -128.6, "range": "12.6 kJ/mol, 10% of their mean size", "signs": "agree"}, "entropy_at_298_K_J_mol_K": -192.7, "parting": ["Ni–O 2.05 Å, order 0.36; summed over that group's 2 donor atoms, 0.56", "Al–C 3.78 Å, order 0.03"], "forming": ["Ni–C 1.99 Å, order 0.91", "Al–O 1.85 Å, order 0.61"], "other_bonds_between_the_two": ["O–Al 1.85 Å, order 0.60"], "charge_on_the_first_reactants_atoms_e": 0.24, "spin_on_them": 1.8}, {"what": "an intermediate with both the old and the new bonds", "enthalpy_over_the_free_reactants_at_298_K_kJ_mol": {"ωB97M-V": -119.5, "PW6B95-D3(BJ)": -114.4, "PBE0-D3(BJ)": -111.3, "r²SCAN-D4": -121.0, "range": "9.7 kJ/mol, 8% of their mean size", "signs": "agree"}, "entropy_at_298_K_J_mol_K": -193.2, "parting": ["Ni–O 2.01 Å, order 0.27; summed over that group's 2 donor atoms, 0.70", "Al–C 2.05 Å, order 0.78"], "forming": ["Ni–C 2.30 Å, order 0.37", "Al–O 1.88 Å, order 0.50"], "charge_on_the_first_reactants_atoms_e": 0.17, "spin_on_them": 1.94}, {"what": "the reactants' complex", "enthalpy_over_the_free_reactants_at_298_K_kJ_mol": {"ωB97M-V": -111.6, "PW6B95-D3(BJ)": -110.0, "PBE0-D3(BJ)": -102.5, "r²SCAN-D4": -114.5, "range": "12.0 kJ/mol, 11% of their mean size", "signs": "agree"}, "entropy_at_298_K_J_mol_K": -195.5, "parting": ["Ni–O 2.00 Å, order 0.42; summed over that group's 2 donor atoms, 0.69", "Al–C 2.01 Å, order 0.90"], "forming": ["Ni–C 2.54 Å, order 0.21", "Al–O 1.89 Å, order 0.51"], "other_bonds_between_the_two": ["Ni–Al 2.54 Å, order 0.17", "Ni–C 2.57 Å, order 0.19"], "charge_on_the_first_reactants_atoms_e": 0.12, "spin_on_them": 1.92}]}], "rates": {"°C": [100, 200, 300, 400], "log10_rate_constant_cm3_per_molecule_and_s": {"ωB97M-V": [-10.3, -11.5, -12.4, -12.9], "PW6B95-D3(BJ)": [-10.2, -11.5, -12.3, -12.9], "PBE0-D3(BJ)": [-11.9, -12.9, -13.5, -13.9], "r²SCAN-D4": [-10.3, -11.6, -12.4, -13.0], "range": [1.7, 1.4, 1.2, 1.0]}, "ωB97M-V_log10_chance_per_collision": [-0.7, -2.1, -2.9, -3.5], "ωB97M-V_limited_at_300_°C_by": "a saddle", "ωB97M-V_tunnelling_factor_at_the_highest_saddle": [1.0, 1.0, 1.0, 1.0]}, "doubts": ["Some of these results are doubtful; see the notes after them."], "notes_on_the_results": {"doubts": ["Ni(acac)2 is lower as a singlet in PW6B95-D3(BJ) (4 kJ/mol) and r²SCAN-D4 (17 kJ/mol), but every method's values are for the triplet.", "Its highest saddle lies below the free reactants in electronic energy, where transition-state theory overstates the rate."]}, "run_times": ["search over shapes, conformers and spins, with the learned potential OrbMol-v2 (29 atoms): 203 s on 16 vCPUs (AMD EPYC).", "ωB97X-D3(BJ) relaxations and vibrations, and single points in four functionals, in PySCF (29 atoms): 9,470 s on 16 vCPUs (AMD EPYC).", "search over shapes, conformers and spins, with the learned potential OrbMol-v2, 3 runs (13 to 23 atoms): 26 to 116 s each on 4 vCPUs (AMD EPYC).", "ωB97X-D3(BJ) relaxations and vibrations, and single points in four functionals, in PySCF (13 atoms): 320 s on 4 vCPUs (AMD EPYC).", "ωB97X-D3(BJ) relaxations and vibrations, and single points in four functionals, in PySCF, 2 runs (19 to 23 atoms): 1,598 to 4,352 s each on 8 vCPUs (AMD EPYC).", "search for a reaction's path, with the learned potential OrbMol-v2, 2 runs (42 atoms): 2,274 to 4,513 s each on 16 vCPUs (AMD EPYC, Intel Xeon).", "ωB97X-D3(BJ) single points along a path, and a saddle search from its top, in PySCF (42 atoms): 49,955 s on 32 vCPUs (AMD EPYC).", "ωB97X-V single points along a path, in PySCF (42 atoms): 15,428 s on 32 vCPUs (Intel Xeon).", "ωB97X-D3(BJ) saddle search and vibrations, and single points in four functionals, in PySCF (42 atoms): 17,294 s on 32 vCPUs (AMD EPYC).", "ωB97X-D3(BJ) relaxation of a complex, its vibrations, and single points in four functionals, in PySCF, 3 runs (42 atoms): 19,034 to 27,678 s each on 32 vCPUs (AMD EPYC)."]}